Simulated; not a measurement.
{"material": "Pnma YF₃(010) on F-43m ScNiBi(110)", "family": "junctions of semiconductors and insulators", "design": {"substrate": "ScNiBi", "film": "YF3", "fit": 1}, "method": "One abrupt interface between two stoichiometric slabs in vacuum, at 0 K, with the film strained to the substrate. Each crystal was relaxed beforehand in r²SCAN+rVV10 in VASP. The learned potential PET-MAD ranked its faces and endings, and with D3 chose the arrangement, and but for a ferromagnet set the film's thinning and inner displacements and each slab's far face, which DFT holds as they are. r²SCAN+rVV10 in our DFT code (PAW, 480 eV, dipole correction) relaxed up to 6 Å on each side of the interface, and the same atoms of each slab alone, for up to three pairs of endings. The values are those of the pair with the highest work of separation less what its two cuts cost in the potential. Band edges are those of the unstrained bulk crystals in HSE06, plus any spin–orbit shift from r²SCAN in VASP, lined up by the atoms' potentials in each slab's middle, and followed to the interface along any field there.", "check_against_measurements": {"summary": "The valence offsets were compared with published measurements on 103 pairs, whatever face was measured, and the conduction offsets on 40, many of them derived from measured gaps. They were 0.91 and 0.93 eV off (root mean square). Half of the valence offsets were within 0.38 eV, but 19 missed by over 1 eV, and the worst by 3.9 eV. Sorted afterwards, those with a face that is said to be made neutral by a partly filled plane, or with a warning of a field, did no better than predicting no change, and those with a gap of over 6 eV were about 1.2 eV off. The work and the dipole are unchecked. About a fifth of the library was added after this comparison: most of its magnets, ordered alloys and semimetals, every crystal of over 24 atoms, and those with Pr, Nd or a noble gas.", "properties": {"valence offset": {"bar": "missed, with a mean error in a change of 0.92 eV, against a bar of 0.35 and 1.76 for predicting no change", "least_change_taken_as_resolved": "0.95 eV"}, "conduction offset": {"bar": "missed, with a mean error in a change of 0.70 eV, against a bar of 0.35 and 1.42 for predicting no change", "least_change_taken_as_resolved": "0.95 eV"}}}, "known_limit": "Our DFT code often warns that a k-mesh, which is shifted off Γ, lacks the crystal's symmetry. For 107 bulk crystals with that warning, the HSE06 gaps were within 0.1 eV of VASP's. Its effect on the slabs is untested.", "warnings": ["Spin–orbit coupling may close or invert ScNiBi's gap, which these edges don't allow for, so they may be out by a few tenths of an eV.", "Nothing tests whether the two crystals would react, or whether this interface could be grown. Other faces, endings or oxygen contents can give very different values."], "substrate": {"formula": "ScNiBi", "space_group": "F-43m", "lattice_lengths_A": [6.195, 6.195, 6.195], "face": "(110)", "cells_in_the_ending": 1, "outer_planes_before_relaxing": "ScNiBi, ScNiBi at 2.2 Å", "hse06_gap_eV": 0.2, "spin_orbit_coupling_included": true, "bare_ionisation_energy_eV": 3.84, "bare_electron_affinity_eV": 3.64}, "film": {"formula": "YF3", "space_group": "Pnma", "lattice_lengths_A": [6.37, 6.835, 4.34], "face": "(010)", "cells_in_the_ending": 1, "outer_planes_before_relaxing": "F₂, Y₂F₂ at 1.3 Å, F₂ at 2.6 Å", "hse06_gap_eV": 10.31, "spin_orbit_coupling_included": true, "bare_ionisation_energy_eV": 10.88, "bare_electron_affinity_eV": 0.57}, "fit": "1 cell of YF₃(010) on 1 of ScNiBi(110), with [001] along [1-10], in 27.1 Å² and 81 atoms; the film is strained by +0.9% and −2.7% in the plane and +1.0% along its normal", "values": {"valence_offset_eV": -7.36, "conduction_offset_eV": 2.75, "work_of_separation_J_per_m2": 0.69, "shortest_distance_across_A": 2.15, "interface_dipole_eV": -0.32, "alignment": "straddling (type I), with the lower conduction edge in ScNiBi and the higher valence edge in ScNiBi"}, "standard_errors": {}, "definitions": {"valence_offset_eV": "The film's valence edge less the substrate's.", "conduction_offset_eV": "The film's conduction edge less the substrate's.", "work_of_separation_J_per_m2": "The energy to part the interface into two relaxed slabs, with the film still strained.", "shortest_distance_across_A": "The shortest distance between an atom of the substrate and one of the film.", "interface_dipole_eV": "How far joining raises the film's levels against the substrate's, from where a common vacuum level puts them."}, "search": ["the learned potential PET-MAD, with D3's dispersion, relaxed 32 placings, and has a work of separation of 0.81 J/m² for this one", "ScNiBi ends, before relaxing and in one cell of its face, in ScNiBi, ScNiBi at 2.2 Å", "YF₃ ends, before relaxing and in one cell of its face, in F₂, Y₂F₂ at 1.3 Å, F₂ at 2.6 Å"], "other_endings": [], "bonding": "shortest distance across 2.15 Å (F–Sc, the film's atom first); contacts within 1.17 times their covalent radii and 0.7 Å of both atoms' shortest: F–Sc 3.7 per nm² at 2.15 Å, Y–Bi 3.7 per nm² at 3.55 Å", "structure": {"cell_A": [[4.381, 0.0, 0.0], [0.0, 6.195, 0.0], [0.0, 0.0, 57.6]], "symbols": "Sc Ni Bi Sc Ni Bi Sc Ni Bi Sc Ni Bi Sc Ni Bi Sc Ni Bi Sc Ni Bi Sc Ni Bi Sc Ni Bi Sc Ni Bi Sc Ni Bi F F Y Y F F F F F F Y Y F F F F F F Y Y F F F F F F Y Y F F F F F F Y Y F F F F F F Y Y F F F F", "substrate_atoms": 33, "positions_from_the_learned_potential_A": [[4.38, 0.11, 7.01], [2.19, 1.65, 7.08], [0.0, 3.16, 6.7], [2.19, 3.09, 9.02], [0.0, 4.64, 9.07], [2.19, 6.18, 9.1], [0.0, 0.0, 11.27], [2.19, 1.55, 11.27], [0.0, 3.1, 11.26], [2.19, 3.1, 13.44], [0.0, 4.65, 13.44], [2.19, 0.0, 13.44], [4.38, 0.0, 15.63], [2.19, 1.55, 15.63], [0.0, 3.1, 15.63], [2.19, 3.1, 17.82], [4.38, 4.65, 17.82], [2.19, 0.0, 17.82], [0.0, 0.0, 20.01], [2.19, 1.55, 20.01], [4.38, 3.1, 20.01], [2.19, 3.1, 22.2], [0.0, 4.65, 22.2], [2.19, 0.0, 22.2], [4.38, 0.01, 24.39], [2.19, 1.55, 24.37], [0.0, 3.1, 24.38], [2.2, 3.09, 26.58], [4.38, 4.66, 26.55], [2.17, 6.16, 26.57], [4.31, 0.09, 28.82], [2.18, 1.62, 28.54], [0.03, 3.16, 28.81], [0.59, 4.13, 50.9], [1.56, 1.03, 50.9], [1.85, 2.8, 49.62], [0.3, 5.9, 49.62], [2.63, 4.98, 49.67], [3.9, 1.88, 49.67], [1.59, 0.98, 48.29], [0.55, 4.08, 48.29], [2.72, 3.04, 47.45], [3.81, 6.14, 47.45], [2.42, 1.2, 46.15], [4.1, 4.3, 46.15], [1.78, 5.24, 46.13], [0.37, 2.14, 46.13], [3.82, 6.14, 44.85], [2.71, 3.05, 44.85], [0.52, 4.08, 43.98], [1.63, 0.98, 43.98], [1.91, 2.83, 42.68], [0.23, 5.93, 42.69], [2.56, 4.99, 42.69], [3.97, 1.89, 42.69], [1.63, 0.98, 41.39], [0.52, 4.08, 41.39], [2.71, 3.05, 40.53], [3.82, 6.15, 40.53], [2.43, 1.2, 39.23], [4.11, 4.3, 39.23], [1.78, 5.24, 39.23], [0.37, 2.14, 39.23], [3.82, 6.14, 37.94], [2.71, 3.05, 37.94], [0.52, 4.08, 37.07], [1.63, 0.98, 37.07], [1.92, 2.84, 35.82], [0.23, 5.93, 35.8], [2.56, 5.01, 35.77], [3.98, 1.9, 35.76], [1.62, 1.0, 34.46], [0.56, 4.11, 34.44], [2.76, 3.09, 33.68], [3.79, 6.12, 33.56], [2.45, 1.26, 32.38], [4.11, 4.29, 32.29], [1.71, 5.36, 32.14], [0.34, 2.09, 32.27], [3.8, 6.15, 30.88], [2.55, 3.1, 31.24]], "relaxed_positions_A": [[4.38, 0.11, 7.01], [2.19, 1.65, 7.08], [0.0, 3.16, 6.7], [2.19, 3.09, 9.02], [0.0, 4.64, 9.07], [2.19, 6.18, 9.1], [0.0, 0.0, 11.27], [2.19, 1.55, 11.27], [0.0, 3.1, 11.26], [2.19, 3.1, 13.44], [0.0, 4.65, 13.44], [2.19, 0.0, 13.44], [4.38, 0.0, 15.63], [2.19, 1.55, 15.63], [0.0, 3.1, 15.63], [2.19, 3.1, 17.82], [4.38, 4.65, 17.82], [2.19, 0.0, 17.82], [0.0, 0.0, 20.01], [2.19, 1.55, 20.01], [4.38, 3.1, 20.01], [2.19, 3.1, 22.2], [0.0, 4.65, 22.2], [2.19, 0.0, 22.2], [4.38, 0.01, 24.39], [2.19, 1.55, 24.38], [0.01, 3.1, 24.39], [2.21, 3.1, 26.59], [4.38, 4.68, 26.56], [2.18, 6.16, 26.57], [4.32, 0.13, 28.78], [2.19, 1.62, 28.56], [0.04, 3.19, 28.84], [0.57, 4.14, 50.85], [1.54, 1.05, 50.85], [1.84, 2.82, 49.57], [0.28, 5.92, 49.57], [2.62, 4.99, 49.62], [3.89, 1.9, 49.62], [1.58, 1.0, 48.24], [0.54, 4.09, 48.24], [2.71, 3.05, 47.4], [3.79, 6.15, 47.4], [2.41, 1.22, 46.1], [4.09, 4.31, 46.1], [1.77, 5.25, 46.08], [0.35, 2.15, 46.08], [3.81, 6.16, 44.8], [2.7, 3.06, 44.79], [0.5, 4.09, 43.93], [1.62, 1.0, 43.93], [1.9, 2.85, 42.63], [0.22, 5.94, 42.64], [2.54, 5.01, 42.64], [3.96, 1.91, 42.64], [1.62, 1.0, 41.34], [0.51, 4.1, 41.34], [2.7, 3.06, 40.48], [3.81, 6.16, 40.48], [2.41, 1.21, 39.18], [4.09, 4.31, 39.18], [1.77, 5.25, 39.18], [0.35, 2.15, 39.18], [3.81, 6.16, 37.89], [2.7, 3.06, 37.89], [0.5, 4.09, 37.02], [1.62, 1.0, 37.02], [1.9, 2.85, 35.74], [0.22, 5.93, 35.72], [2.55, 5.01, 35.75], [3.96, 1.89, 35.74], [1.61, 1.01, 34.43], [0.56, 4.12, 34.4], [2.76, 3.1, 33.66], [3.78, 6.12, 33.53], [2.44, 1.28, 32.33], [4.09, 4.31, 32.19], [1.69, 5.39, 32.14], [0.31, 2.11, 32.27], [3.78, 6.2, 30.85], [2.49, 3.13, 31.23]], "largest_force_eV_per_A": 0.034}, "run_times": ["structure search with the learned potential PET-MAD and D3 (81 atoms): 184 s on 16 vCPUs (AMD EPYC).", "r²SCAN+rVV10 potentials and edges of a bulk crystal in our DFT code, 2 runs (3 to 16 atoms): 5 to 10 s each on 16 vCPUs (AMD EPYC).", "HSE06 band edges of a bulk crystal in our DFT code, 2 runs (3 to 16 atoms): 7 to 9 s each on 16 vCPUs (AMD EPYC, Intel Xeon).", "r²SCAN+rVV10 relaxation of a slab in our DFT code, 3 runs (33 to 81 atoms): 37 to 395 s each on 16 vCPUs (AMD EPYC, Intel Xeon).", "r²SCAN+rVV10 single point of a slab in our DFT code, 3 runs (33 to 81 atoms): 24 to 123 s each on 16 vCPUs (AMD EPYC, Intel Xeon)."]}